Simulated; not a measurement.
{"property": "segregation of a dopant, solute or vacancy to a planar fault", "host": "InN", "host_structure": "wurtzite", "fault": "I1 stacking fault on (0 0 0 1)", "guest": "Zn on a site of In, at a charge of −1", "series": ["Guests on sites of In at the I1 stacking fault on (0 0 0 1) in wurtzite InN"], "definition": "A segregation energy is that of the cell with the guest at a site, less that with it at the reference, 12.5 Å from the fault's middle. A negative one means that the fault binds the guest. The cell has a uniform background of opposite charge, and no free carriers. The record is for this charge alone, which needn't be the stable one. The fault is polar: in r²SCAN an electron's potential energy steps by −0.099 eV across it, as the height rises towards the cation face. So a negative guest lies 0.099 eV higher anywhere below the fault, until free carriers screen the step. Its energies are shifted to count from the crystal on the other side, with the repeated cell's own field taken out. Every method takes r²SCAN's step, so they agree more than they otherwise would.", "method": "r²SCAN, with plane waves and PAW, in a fixed periodic cell of 216 sites, in which the faults lie 26 Å apart and the guest 12.3 Å from its images. The learned potential PET-MAD, which knows no charge, relaxed 24 starts, with the guest or its neighbours pushed off each site. r²SCAN relaxed every atom, from each ideal site, shaken and without symmetry. The plane waves faded out smoothly about a cutoff of 510 eV, with Gaussian smearing of 0.01 eV, and energies are taken to zero width. The k-mesh was 2×2×1, shifted off Γ. The DFT code's search for lower electronic states ran on each final structure, and included magnetic ones. HSE06 and PBEsol repeated the main sites as single points on r²SCAN's structures, at 480 and 480 eV. The structures were scaled by 0.998 for PBEsol, which brings the pure host to that functional's own volume. There is no spin–orbit coupling, and no vibration or temperature. Neighbours are listed out to 2.64 Å, or to 1.22 times the nearest one's distance if that is more.", "known_errors": "No segregation energy has been checked against a measurement. Wider or longer cells moved ten guests' energies by 0.003 eV (3%) on average, and at most by 0.019. A search with about three times the starts, and harder shakes, changed one of 32 cases drawn at random by over 0.01 eV: an interstitial H, by 0.08. None of those guests had a lone pair.", "segregation_energy_on_the_site_nearest_the_fault's_middle_eV": {"r2SCAN": 0.089, "HSE06": 0.091, "PBEsol": 0.085}, "agreement": "The methods agree on the sign. They span 0.006, or 7% of their mean size.", "lowest_site_near_the_fault": {"height_ang": 4.65, "segregation_energy_eV": {"r2SCAN": 0.0, "HSE06": -0.004, "PBEsol": 0.004}}, "sites": [{"height_ang": -1.09, "segregation_energy_eV": {"r2SCAN": 0.089, "HSE06": 0.091, "PBEsol": 0.085}, "r2SCAN": {"without_the_guest": {"stacking": "cubic", "neighbours_ang": "3 N at 2.163, 1 N at 2.176", "bader_charge_e": 1.55}, "neighbours_ang": "3 N at 2.077, 1 N at 2.086", "move_off_the_site_ang": 0.02, "bader_charge_e": 1.12, "gap_on_a_mesh_that_misses_the_band_edges_eV": 0.94}}, {"height_ang": 1.78, "segregation_energy_eV": {"r2SCAN": 0.001, "HSE06": 0.003, "PBEsol": 0.003}, "r2SCAN": {"without_the_guest": {"stacking": "hexagonal", "neighbours_ang": "3 N at 2.164, 1 N at 2.170", "bader_charge_e": 1.54}, "neighbours_ang": "4 N at 2.077", "move_off_the_site_ang": 0.01, "bader_charge_e": 1.11, "gap_on_a_mesh_that_misses_the_band_edges_eV": 0.98}}, {"height_ang": -3.95, "segregation_energy_eV": {"r2SCAN": 0.099}, "r2SCAN": {"without_the_guest": {"stacking": "hexagonal", "neighbours_ang": "3 N at 2.162, 1 N at 2.169", "bader_charge_e": 1.55}, "neighbours_ang": "4 N at 2.077", "move_off_the_site_ang": 0.02, "bader_charge_e": 1.12, "gap_on_a_mesh_that_misses_the_band_edges_eV": 0.92}}, {"height_ang": 4.65, "segregation_energy_eV": {"r2SCAN": 0.0, "HSE06": -0.004, "PBEsol": 0.004}, "r2SCAN": {"without_the_guest": {"stacking": "hexagonal", "neighbours_ang": "3 N at 2.162, 1 N at 2.170", "bader_charge_e": 1.55}, "neighbours_ang": "4 N at 2.077", "move_off_the_site_ang": 0.02, "bader_charge_e": 1.12, "gap_on_a_mesh_that_misses_the_band_edges_eV": 0.98}}, {"height_ang": 10.37, "segregation_energy_eV": {"r2SCAN": 0.0}, "r2SCAN": {"without_the_guest": {"stacking": "hexagonal", "neighbours_ang": "3 N at 2.162, 1 N at 2.170", "bader_charge_e": 1.55}, "neighbours_ang": "4 N at 2.077", "move_off_the_site_ang": 0.02, "bader_charge_e": 1.12, "gap_on_a_mesh_that_misses_the_band_edges_eV": 0.94}}, {"height_ang": -12.54, "role": "the reference", "stands_at_eV": 0.099, "r2SCAN": {"without_the_guest": {"stacking": "hexagonal", "neighbours_ang": "3 N at 2.162, 1 N at 2.170", "bader_charge_e": 1.55}, "neighbours_ang": "4 N at 2.077", "move_off_the_site_ang": 0.02, "bader_charge_e": 1.12, "gap_on_a_mesh_that_misses_the_band_edges_eV": 0.93}}], "clean_fault_r2SCAN": {"energy_mJ_per_m2": 40.8, "expansion_along_the_normal_ang": 0.02, "volume_for_each_site_ang3": 15.6}, "perfect_crystal_r2SCAN": {"space_group": "P6_3mc (186)", "unstrained_cell_to_which_the_indices_refer": {"a_ang": 3.548, "b_ang": 3.548, "c_ang": 5.722, "alpha": 90.0, "beta": 90.0, "gamma": 120.0}, "bulk_modulus_at_fixed_shape_and_sites_GPa": 140, "unstrained_gap_eV": 0.08}, "structures_r2SCAN": {"about": "The atoms are those nearest the guest, in Å from it, with z along the fault's normal.", "cell_ang": [[10.643, -6.145, 0.0], [0.0, 12.289, 0.0], [-1.774, 1.024, 25.769]], "at_a_height_of_-1.09_ang": ["Zn 0.000 0.000 0.000", "N -1.701 -0.982 -0.673", "N 1.702 -0.982 -0.673", "N 0.000 1.965 -0.673", "N 0.000 0.000 2.086", "In 0.000 -2.012 2.821", "In 1.743 1.006 2.821", "In -1.742 1.006 2.821", "In 1.749 -1.010 -2.821", "In -1.750 -1.010 -2.821", "In 0.000 2.020 -2.821", "In 1.743 3.033 -0.016", "In 3.498 -0.007 -0.016", "In -1.755 -3.026 -0.016", "In 1.755 -3.026 -0.016", "In -3.498 -0.007 -0.016", "In -1.743 3.033 -0.015", "N 0.000 0.000 -3.590"], "at_the_reference": ["Zn 0.000 0.000 0.000", "N -1.702 -0.983 -0.669", "N 1.703 -0.983 -0.669", "N 0.000 1.966 -0.670", "N 0.001 -0.001 2.078", "In -1.742 -1.007 2.804", "In 0.001 2.012 2.804", "In 1.743 -1.007 2.804", "In -1.750 -1.010 -2.818", "In 1.749 -1.010 -2.818", "In 0.000 2.020 -2.818", "In 1.746 3.032 -0.018", "In 3.499 -0.005 -0.018", "In -1.753 -3.028 -0.018", "In 1.753 -3.028 -0.018", "In -3.499 -0.005 -0.018", "In -1.745 3.032 -0.017", "N 0.000 0.000 -3.588"]}, "run_times": ["r²SCAN relaxation of the perfect crystal, in the DFT code (4 atoms): 14 s on 8 vCPUs (AMD EPYC).", "r²SCAN relaxation of a fault, with single points of it and of the perfect crystal, in the DFT code, 2 runs (18 to 34 atoms): 140 to 239 s each on 16 vCPUs (AMD EPYC, Intel Xeon).", "a search of a guest's sites and forms on the learned potential PET-MAD (216 atoms): 103 s on 16 vCPUs (AMD EPYC).", "r²SCAN runs of the wide cell without a guest, in the DFT code, 2 runs (216 atoms): 62 to 761 s each on 16 vCPUs (Intel Xeon).", "r²SCAN relaxation and single point of a guest at one site, in the DFT code, 6 runs (216 atoms): 427 to 1,264 s each on 16 vCPUs (AMD EPYC, Intel Xeon).", "HSE06 single points on r²SCAN's structures, in the DFT code (216 atoms): 3,048 s on 32 vCPUs (AMD EPYC).", "PBEsol search for the perfect crystal's volume, in the DFT code (4 atoms): 5 s on 8 vCPUs (AMD EPYC).", "PBEsol single points on r²SCAN's structures, in the DFT code, 4 runs (216 atoms): 327 to 579 s each on 16 vCPUs (AMD EPYC, AMD EPYC 9755, Intel Xeon, Intel Xeon 6975P-C)."]}